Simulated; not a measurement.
{"material": "P2₁/m HfTe₃(10-1) on Cmc2₁ HfGeTe₄(010)", "family": "metals on semiconductors and insulators", "design": {"substrate": "HfGeTe4", "film": "HfTe3", "fit": 1}, "method": "One abrupt interface between two stoichiometric slabs in vacuum, at 0 K, with the film strained to the substrate. Indices are on the axes of each space group's standard setting. Each crystal was relaxed beforehand in r²SCAN+rVV10 in VASP. The learned potential PET-MAD ranked its faces and endings, and with D3 chose the arrangement, and but for magnetic metals and some other magnets set the film's thinning and inner displacements and each slab's far face, which DFT holds as they are. r²SCAN+rVV10 in our DFT code (PAW, 480 eV, dipole correction) relaxed up to 6 Å on each side of the interface, and the same atoms of each slab alone, for up to three pairs of endings. The values are those of the pair with the highest work of separation less the cost of its two cuts, which is the potential's less what the bare slabs gain in DFT. Band edges are those of the unstrained bulk crystals in HSE06, plus any spin–orbit shift from r²SCAN in VASP, lined up by the atoms' potentials in each slab's middle, and followed to the interface along any field there.", "check_against_measurements": {"summary": "The barriers were compared with published measurements on 249 pairs, whatever face was measured and with a pair's two barriers related by its measured gap, and were 0.45 eV off for electrons and 0.53 for holes (root mean square), with the largest misses on wide gaps. Their differences between two substrates under one metal beat predicting none, though for electrons only narrowly without the gaps of over 5 eV, but those between two metals on one substrate didn't: they were 0.44 eV off against 0.38, though 70% of those measured at 0.2 eV or more had the right sign. The works were compared with those of 62 pairs, mostly from liquid drops on ceramics or glass and then raised by 28% (the median by which the solid metals' calculated surface energies exceed their liquids' measured surface tensions), and were 0.76 J/m² too high on average, most of all on nitrides, SiC and diamond, and their differences were worse than predicting none (1.04 against 0.54 J/m²). The dipole is unchecked. Where two metals' barriers were calculated to differ by 0.65 eV or more, the measured difference was typically a third of that, so a ranking of metals is the calculation's, and may not hold in real contacts. The 25 electron barriers that were calculated at 0.6 eV or less, with 1.5 eV or more for holes, were 0.5 eV too low on average. About a fifth of the library was added after this comparison: most of its magnets, ordered alloys and semimetals, every crystal of over 24 atoms, and those with Pr, Nd or a noble gas. Eleven electron barriers with those metals, seven of them Cr's, were then 0.77 eV off, or 0.43 without Cr on BN, which was 2.2 eV too low. Three more were stopped unfinished.", "properties": {"electron barrier": {"bar": "missed, with an error in a change of substrate of 0.63 eV, against a bar of 0.40 and 1.31 for predicting no change", "least_change_taken_as_resolved": "0.65 eV"}, "hole barrier": {"bar": "missed, with an error in a change of substrate of 0.80 eV, against a bar of 0.40 and 1.71 for predicting no change", "least_change_taken_as_resolved": "0.8 eV"}}, "failed": {"a barrier's change between two metals on one substrate": "an error of 0.44 eV, against a bar of 0.40 and 0.38 for predicting no change", "work of separation": "an error in a change of 1.04 J/m², against a bar of 0.45 and 0.54 for predicting no change"}}, "known_limit": "Against measurements of liquid metals on crystals with a gap, this method's works of separation did worse than predicting no change. They are those of ideal, clean faces, and can be many times the measured ones, above all on diamond, SiC and nitrides. Our DFT code often warns that a k-mesh, which is shifted off Γ, lacks the crystal's symmetry. For 107 bulk crystals with that warning, the HSE06 gaps were within 0.1 eV of VASP's. Its effect on the slabs is untested.", "warnings": ["Spin–orbit coupling may close or invert HfGeTe₄'s gap, which these edges don't allow for, so they may be out by a few tenths of an eV.", "Nothing tests how far the two crystals would react in time, or whether this interface could be grown. Other faces, endings or oxygen contents can give very different values."], "substrate": {"formula": "HfGeTe4", "space_group": "Cmc2_1", "lattice_lengths_A": [3.98, 16.195, 11.036], "face": "(010)", "cells_in_the_ending": 1, "outer_planes_before_relaxing": "Te, Te at 1.3 Å, Te at 1.6 Å, Hf at 2.2 Å", "on_the_relaxed_bare_face": "each element's outermost atom lies at a depth of 0.0 Å for Te, 2.1 Å for Hf and 3.3 Å for Ge", "hse06_gap_eV": 0.65, "r2scan_rvv10_gap_without_spin_orbit_coupling_eV": 0.48, "spin_orbit_coupling_included": true, "bare_ionisation_energy_eV": 4.66, "bare_electron_affinity_eV": 4.01}, "film": {"formula": "HfTe3", "space_group": "P2_1/m", "lattice_lengths_A": [5.902, 3.93, 10.174], "face": "(10-1)", "cells_in_the_ending": 1, "outer_planes_before_relaxing": "Te₃, Hf at 0.9 Å, Hf at 2.2 Å, Te₃ at 2.9 Å", "on_the_relaxed_bare_face": "each element's outermost atom lies at a depth of 0.0 Å for Te and 1.1 Å for Hf", "note": "The lattice lengths are the unstrained crystal's, and the bare levels the strained film's.", "bare_work_function_eV": 4.69}, "fit": "1 cell of HfTe₃(10-1) on 1 of HfGeTe₄(010), with [010] along [100], in 43.9 Å² and 60 atoms; the film is strained by +1.3% and +0.1% in the plane and +0.2% along its normal", "values": {"electron_barrier_eV": 0.44, "hole_barrier_eV": 0.21, "work_of_separation_J_per_m2": 0.33, "shortest_distance_across_A": 3.11, "interface_dipole_eV": 0.23}, "standard_errors": {}, "definitions": {"electron_barrier_eV": "The substrate's conduction edge less the Fermi level.", "hole_barrier_eV": "The Fermi level less the substrate's valence edge.", "work_of_separation_J_per_m2": "The energy to part the interface into two relaxed slabs, with the film still strained.", "shortest_distance_across_A": "The shortest distance between an atom of the substrate and one of the film.", "interface_dipole_eV": "How far joining raises the film's levels against the substrate's, from where a common vacuum level puts them."}, "search": ["the learned potential PET-MAD, with D3's dispersion, relaxed 32 placings of 2 pairs of endings, and has a work of separation of 0.33 J/m² for this one", "HfGeTe₄ ends, before relaxing and in one cell of its face, in Te, Te at 1.3 Å, Te at 1.6 Å, Hf at 2.2 Å", "HfTe₃ ends, before relaxing and in one cell of its face, in Te₃, Hf at 0.9 Å, Hf at 2.2 Å, Te₃ at 2.9 Å"], "other_endings": ["in the same DFT with HfTe₃ ending in Te, Hf at 2.0 Å, Te₂ at 2.7 Å (the cut goes through a plane of Te₃, and leaves it partly filled, with Te), which ranks 0.09 J/m² behind: electron barrier 0.13 eV, hole barrier 0.52 eV, dipole +0.47 eV and work of separation 0.30 J/m², with a bare work function of 4.61 eV for HfTe₃ and Te–Te nearest across (its joined cell's furthest atom, of Te, moved 0.46 Å; less sure, for charge in r²SCAN's own bands)"], "bonding": "shortest distance across 3.11 Å (Hf–Te, the film's atom first); contacts within 1.17 times their covalent radii and 0.7 Å of both atoms' shortest: Hf–Te 2.3 per nm² at 3.11 Å", "structure": {"cell_A": [[3.98, 0.0, 0.0], [0.0, 11.036, 0.0], [0.0, 0.0, 53.76]], "symbols": "Te Te Te Hf Te Ge Ge Te Hf Te Te Te Te Te Te Hf Te Ge Ge Te Hf Te Te Te Te Te Te Hf Te Ge Ge Te Hf Te Te Te Te Te Te Hf Hf Te Te Te Te Te Te Hf Hf Te Te Te Te Te Te Hf Hf Te Te Te", "substrate_atoms": 36, "positions_from_the_learned_potential_A": [[0.0, 10.69, 7.18], [0.0, 2.1, 8.42], [1.98, 8.02, 8.77], [1.99, 0.03, 9.3], [1.99, 4.68, 10.43], [3.98, 7.64, 10.53], [1.99, 2.11, 11.21], [3.98, 10.21, 11.31], [0.0, 5.53, 12.43], [0.0, 2.52, 12.96], [1.99, 7.59, 13.26], [1.99, 5.19, 14.6], [1.99, 10.71, 15.21], [1.99, 2.07, 16.55], [3.98, 8.04, 16.86], [3.98, 0.01, 17.38], [0.0, 4.68, 18.53], [1.99, 7.61, 18.6], [3.98, 2.09, 19.31], [1.99, 10.2, 19.38], [1.99, 5.53, 20.53], [1.99, 2.52, 21.05], [0.0, 7.59, 21.36], [3.98, 5.19, 22.69], [3.98, 10.71, 23.31], [3.98, 2.07, 24.65], [1.99, 8.04, 24.95], [1.99, 0.0, 25.47], [1.99, 4.68, 26.59], [0.0, 7.63, 26.7], [1.98, 2.1, 27.38], [3.98, 10.2, 27.48], [3.98, 5.53, 28.58], [3.97, 2.49, 29.15], [1.99, 7.61, 29.43], [1.99, 5.17, 30.73], [1.98, 9.39, 46.58], [3.97, 1.4, 46.4], [1.98, 5.62, 46.56], [3.97, 7.55, 45.53], [1.98, 0.54, 44.42], [3.97, 2.67, 43.93], [1.98, 6.25, 43.8], [3.97, 9.63, 43.44], [1.97, 0.72, 41.3], [3.96, 3.91, 41.02], [1.97, 7.66, 41.01], [3.96, 9.77, 40.42], [1.97, 2.97, 39.06], [3.96, 5.08, 38.48], [1.98, 8.83, 38.45], [3.96, 0.98, 38.18], [1.98, 3.15, 36.0], [3.97, 6.5, 35.69], [1.98, 10.08, 35.56], [3.97, 1.15, 35.09], [1.98, 5.32, 33.85], [3.97, 7.36, 33.05], [1.98, 0.28, 33.08], [3.97, 3.34, 33.01]], "relaxed_positions_A": [[0.0, 10.69, 7.18], [0.0, 2.1, 8.42], [1.98, 8.02, 8.77], [1.99, 0.03, 9.3], [1.99, 4.68, 10.43], [3.98, 7.64, 10.53], [1.99, 2.11, 11.21], [3.98, 10.21, 11.31], [0.0, 5.53, 12.43], [0.0, 2.52, 12.96], [1.99, 7.59, 13.26], [1.99, 5.19, 14.6], [1.99, 10.71, 15.21], [1.99, 2.07, 16.55], [3.98, 8.04, 16.86], [3.98, 0.01, 17.38], [0.0, 4.68, 18.53], [1.99, 7.61, 18.6], [3.98, 2.09, 19.31], [1.99, 10.2, 19.38], [1.99, 5.53, 20.53], [1.99, 2.52, 21.05], [0.0, 7.59, 21.36], [3.98, 5.19, 22.69], [3.98, 10.71, 23.31], [3.98, 2.07, 24.65], [1.99, 8.04, 24.95], [1.99, 0.01, 25.48], [1.99, 4.68, 26.64], [-0.0, 7.62, 26.7], [1.99, 2.09, 27.41], [3.98, 10.2, 27.48], [3.98, 5.54, 28.62], [3.98, 2.49, 29.17], [1.99, 7.61, 29.43], [1.99, 5.19, 30.79], [1.99, 9.36, 46.69], [3.97, 1.38, 46.5], [1.99, 5.59, 46.66], [3.98, 7.53, 45.64], [1.98, 0.51, 44.52], [3.97, 2.64, 44.04], [1.99, 6.23, 43.9], [3.97, 9.6, 43.55], [1.98, 0.69, 41.41], [3.97, 3.88, 41.12], [1.98, 7.64, 41.11], [3.97, 9.74, 40.53], [1.98, 2.94, 39.16], [3.97, 5.05, 38.58], [1.99, 8.8, 38.56], [3.97, 0.96, 38.28], [1.98, 3.13, 36.08], [3.97, 6.5, 35.71], [1.98, 10.1, 35.59], [3.97, 1.18, 35.15], [1.98, 5.29, 33.9], [3.97, 7.35, 33.1], [1.98, 0.29, 33.13], [3.97, 3.34, 33.04]], "largest_force_eV_per_A": 0.024}, "run_times": ["structure search with the learned potential PET-MAD and D3 (60 atoms): 144 s on 16 vCPUs (Intel Xeon).", "r²SCAN+rVV10 potentials and edges of a bulk crystal in our DFT code (12 atoms): 13 s on 16 vCPUs (Intel Xeon).", "HSE06 band edges of a bulk crystal in our DFT code (12 atoms): 47 s on 16 vCPUs (Intel Xeon).", "r²SCAN+rVV10 relaxation of a slab in our DFT code, 5 runs (24 to 60 atoms): 64 to 305 s each on 16 vCPUs (Intel Xeon).", "r²SCAN+rVV10 single point of a slab in our DFT code, 5 runs (24 to 60 atoms): 44 to 438 s each on 16 vCPUs (Intel Xeon)."]}